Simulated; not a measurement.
{"title": "Ordered monolayers of R–OH (R = phenyl) on bare tetragonal SrTiO₃(001), TiO₂-ended", "method": "Plane-wave PAW DFT in VASP 6.6.1, at 0 K with no vibrations. rev-vdW-DF2 relaxed the structures, and r²SCAN+rVV10, optB88-vdW and BEEF-vdW are single points on those. The three vdW-DFs use VASP's recommended PAW datasets at 500 eV, and r²SCAN+rVV10 harder ones at 600 eV. The single points have real-space projectors, a dipole correction and on a metal a finer mesh of k-points than the relaxations. Smearing is Gaussian, of 0.15 eV on a metal and otherwise 0.03, and energies are extrapolated to none. At each density, rigid molecules with extended chains were packed from random starts, the learned potential PET-MAD-S with D3 relaxed and varied the best of those, and DFT relaxed the lowest few. The free molecule is the lowest of up to four conformers, with its chain extended. A second search on the potential began from the lowest arrangements of the heads and their protons that it had found with ethyl tails.", "known_errors": "This kind of calculation missed our marks against measured monolayers, each of which was compared at its measured density, or else at the one with the lowest energy per molecule. For 33 layers the change of work function was off by 0.5 to 0.6 eV (69 to 87%, by the functional), mostly too negative, which is about as poor as guessing one value. Only 8 of those were measured from a clean face, and there rev-vdW-DF2 was off by 0.4 eV (56%). The tilts of 22 were off by 23° (109%), mostly too large. The thicknesses of 13 were off by 18%, and the densities of 18 by 19%, both mostly too small. The energies are unchecked. A second, harder search of 55 random layers found a packing over 0.1 eV lower for 3 of them, by up to 0.3 eV (16%). It moved their changes of work function, which depend strongly on the packing, by about 0.14 eV (12%) on average, and by up to 1.6 eV. Finer k-points moved 16 layers' energies by at most 0.02 eV (0.3% on average). The layer is a perfect crystal with at most three molecules in its cell, on a flat face. So small a cell can space the heads unevenly, which overstates a layer's crowding. A real layer has disordered chains, domains and pinholes, and may rebuild the face, as thiolates do on Cu, Ag and Au by binding adatoms. The search started from the stated form of the head, with acidic protons free to move, so another form may be lower. No barrier to forming the layer, or to its falling apart, was calculated. The energies leave out the entropy that a gas loses on binding, and any solvent, so they don't by themselves say which density forms. ", "face": {"name": "bare tetragonal SrTiO₃(001), TiO₂-ended", "made": "The slab was cut from the bulk crystal, with 5 planes, of which the lowest 2 are held. Its back is bare and relaxed. It keeps the lattice constants of r²SCAN+rVV10, and was relaxed again in each layer's own cell.", "caveat": "This slab is the plain cut of the crystal's low-temperature form, and leaves out any reconstruction of the real face."}, "molecule": {"formula": "C₆H₆O", "smiles": "Oc1ccccc1", "R": "phenyl"}, "equation": "R–OH → RO* + H*", "notation": "* marks what is on the face, and a negative energy is downhill from the clean face and the gas. The H* is on one of the face's anions. A tilt is from the face's normal, and the thickness runs from the clean face's highest atom to each molecule's highest, both other than H, and is averaged over the cell's molecules. The change of work function is that of the vacuum level over the face, against that under the slab. It leaves out band bending.", "layers": [{"molecules_per_nm²": 4.95, "area_per_molecule_Å²": 20.2, "molecules_in_the_cell": 3, "k_points": "3×2", "energy_of_the_equation_per_molecule_eV": {"rev-vdW-DF2": -1.62, "r²SCAN+rVV10": -1.82, "optB88-vdW": -1.84, "BEEF-vdW": -1.26}, "energy_per_area_in_rev-vdW-DF2_eV_per_nm²": -8.0, "change_of_work_function_eV": {"rev-vdW-DF2": -0.53, "r²SCAN+rVV10": -0.34, "optB88-vdW": -0.52, "BEEF-vdW": -0.45}, "tilt_of_each_tail_degrees": [19, 10, 39], "thickness_Å": 5.7, "each_molecule's_bonds_to_the_face_Å": ["O–Ti 1.83", "O–Ti 1.83", "O–Ti 1.87"], "packings_relaxed_with_the_potential": 403, "DFT's_other_packings_above_it_eV_per_molecule": [0.02, 0.13]}, {"molecules_per_nm²": 3.3, "area_per_molecule_Å²": 30.3, "molecules_in_the_cell": 1, "k_points": "3×3", "energy_of_the_equation_per_molecule_eV": {"rev-vdW-DF2": -1.71, "r²SCAN+rVV10": -1.94, "optB88-vdW": -1.92, "BEEF-vdW": -1.33}, "energy_per_area_in_rev-vdW-DF2_eV_per_nm²": -5.6, "change_of_work_function_eV": {"rev-vdW-DF2": -0.32, "r²SCAN+rVV10": -0.2, "optB88-vdW": -0.31, "BEEF-vdW": -0.24}, "tilt_of_each_tail_degrees": [60], "thickness_Å": 4.4, "each_molecule's_bonds_to_the_face_Å": ["O–Ti 1.88, C–Ti 2.77"], "packings_relaxed_with_the_potential": 155, "DFT's_other_packings_above_it_eV_per_molecule": [0.02, 0.06]}, {"molecules_per_nm²": 2.2, "area_per_molecule_Å²": 45.4, "molecules_in_the_cell": 2, "k_points": "2×2", "energy_of_the_equation_per_molecule_eV": {"rev-vdW-DF2": -1.86, "r²SCAN+rVV10": -2.1, "optB88-vdW": -2.06, "BEEF-vdW": -1.53}, "energy_per_area_in_rev-vdW-DF2_eV_per_nm²": -4.1, "change_of_work_function_eV": {"rev-vdW-DF2": 0.1, "r²SCAN+rVV10": 0.2, "optB88-vdW": 0.1, "BEEF-vdW": 0.16}, "tilt_of_each_tail_degrees": [72, 60], "thickness_Å": 3.7, "each_molecule's_bonds_to_the_face_Å": ["O–Ti 1.89, C–Ti 2.75", "O–Ti 1.87"], "packings_relaxed_with_the_potential": 305, "DFT's_other_packings_above_it_eV_per_molecule": [0.01, 0.03, 0.04]}], "between_the_densities": {"molecules_per_nm²_with_the_lowest_energy_per_molecule": {"rev-vdW-DF2": 2.2, "r²SCAN+rVV10": 2.2, "optB88-vdW": 2.2, "BEEF-vdW": 2.2}, "one_density_is_within_0.05_eV_of_the_lowest_in_every_method": true, "energy_of_each_added_molecule_eV": {"from 2.20 to 3.30 per nm²": {"rev-vdW-DF2": -1.4, "r²SCAN+rVV10": -1.6, "optB88-vdW": -1.6, "BEEF-vdW": -1.0}, "from 3.30 to 4.95 per nm²": {"rev-vdW-DF2": -1.4, "r²SCAN+rVV10": -1.6, "optB88-vdW": -1.7, "BEEF-vdW": -1.1}}, "note": "An added molecule's energy is a small difference between two layers, which magnifies their errors several times."}, "structure_of_one_layer": {"molecules_per_nm²": 4.95, "cell_Å": [[5.502, 0.0, 0.0], [0.0, 11.005, 0.0], [0.0, 0.0, 36.0]], "atoms_Å": ["Ti 2.75 2.67 1.09 held", "Ti 5.50 10.92 1.09 held", "O 1.37 1.44 1.02 held", "O 4.13 4.18 1.00 held", "O 4.11 1.43 1.01 held", "O 1.38 4.19 1.01 held", "Sr 5.50 2.71 2.84 held", "Sr 2.74 10.96 2.84 held", "O 2.76 2.79 2.94 held", "O 5.49 0.02 2.94 held", "Ti 5.48 10.99 4.85", "Ti 2.75 2.76 4.98", "O 4.06 4.19 4.87", "O 1.42 1.32 4.98", "O 1.32 4.07 4.95", "O 4.19 1.43 4.88", "Sr 2.76 11.03 6.77", "Sr 5.48 2.82 6.82", "O -0.15 -0.10 6.90", "O 2.89 2.72 6.91", "Ti 2.53 2.82 8.96", "Ti 5.66 10.96 8.68", "O 1.17 1.49 8.62", "O 4.35 3.75 9.02", "O 3.88 0.91 9.06", "O 1.50 4.24 8.63", "Ti 2.75 8.17 1.09 held", "Ti 5.50 5.42 1.09 held", "O 1.37 6.94 1.02 held", "O 4.13 9.68 1.00 held", "O 4.11 6.93 1.01 held", "O 1.38 9.69 1.01 held", "Sr 5.50 8.21 2.84 held", "Sr 2.74 5.46 2.84 held", "O 2.76 8.29 2.94 held", "O 5.49 5.52 2.94 held", "Ti 5.47 5.49 4.97", "Ti 2.75 8.25 4.98", "O 4.06 9.71 4.84", "O 1.42 6.84 4.99", "O 1.30 9.59 4.94", "O 4.18 6.95 4.89", "Sr 2.73 5.54 6.86", "Sr 5.48 8.21 6.82", "O -0.14 5.44 6.88", "O 2.88 8.35 6.89", "Ti 2.68 8.16 8.99", "Ti 5.50 5.62 8.96", "O 1.24 7.01 8.65", "O 4.52 9.31 9.15", "O 3.98 6.70 8.79", "O 1.61 9.81 8.75", "O 2.62 8.28 10.81", "C 3.09 8.57 12.04", "C 2.29 9.30 12.94", "C 2.72 9.45 14.26", "C 3.93 8.90 14.69", "C 4.75 8.23 13.77", "C 4.33 8.07 12.45", "H 1.34 9.70 12.61", "H 2.08 9.99 14.97", "H 4.25 9.00 15.73", "H 5.70 7.80 14.09", "H 4.94 7.52 11.74", "O 0.17 5.45 10.77", "C 0.44 5.24 12.07", "C -0.52 4.64 12.89", "C -0.28 4.52 14.26", "C 0.90 5.02 14.82", "C 1.87 5.59 13.99", "C 1.66 5.68 12.61", "H -1.46 4.30 12.44", "H -1.04 4.06 14.90", "H 1.07 4.95 15.89", "H 2.80 5.98 14.41", "H 2.40 6.12 11.95", "O 2.34 2.63 10.81", "C 1.66 2.10 11.85", "C 2.20 2.16 13.14", "C 1.50 1.62 14.22", "C 0.27 0.98 14.03", "C -0.27 0.91 12.75", "C 0.40 1.49 11.67", "H 3.17 2.63 13.29", "H 1.93 1.70 15.22", "H -0.27 0.54 14.88", "H -1.24 0.43 12.59", "H -0.08 1.53 10.69", "H 5.07 8.70 9.70", "H 3.32 0.33 9.62", "H 4.78 3.40 9.83"]}, "run_times": ["rev-vdW-DF2 relaxation of a molecule in VASP, with the learned potential PET-MAD-S choosing the steps (13 atoms): 161 s on 32 vCPUs (AMD EPYC).", "single points of a molecule in VASP, in rev-vdW-DF2, optB88-vdW, BEEF-vdW (13 atoms): 359 s on 32 vCPUs (AMD EPYC).", "single points of a molecule in VASP, in r²SCAN+rVV10 (13 atoms): 249 s on 32 vCPUs (AMD EPYC).", "search over packings with the learned potential PET-MAD-S and D3, 12 runs (79 to 104 atoms): 507 to 1,367 s each on 32 vCPUs (AMD EPYC, Intel Xeon).", "rev-vdW-DF2 relaxation in VASP, with the learned potential PET-MAD-S choosing the steps, 12 runs (52 to 104 atoms): 430 to 3,929 s each on 32 vCPUs (AMD EPYC, Intel Xeon).", "single points in VASP, in rev-vdW-DF2, optB88-vdW, BEEF-vdW, 4 runs (52 to 104 atoms): 881 to 2,656 s each on 32 vCPUs (AMD EPYC, Intel Xeon).", "single points in VASP, in r²SCAN+rVV10, 6 runs (26 to 104 atoms): 485 to 2,834 s each on 32 vCPUs (AMD EPYC).", "single points in VASP, in rev-vdW-DF2, with spin, 2 runs (91 to 104 atoms): 517 to 1,014 s each on 32 vCPUs (AMD EPYC).", "search over packings with the learned potential PET-MAD-S and D3, 6 runs (35 to 39 atoms): 124 to 230 s each on 16 vCPUs (AMD EPYC, Intel Xeon).", "rev-vdW-DF2 relaxation in VASP, with the learned potential PET-MAD-S choosing the steps, 5 runs (26 to 39 atoms): 251 to 617 s each on 16 vCPUs (AMD EPYC, Intel Xeon).", "single points in VASP, in rev-vdW-DF2, optB88-vdW, BEEF-vdW, 2 runs (26 to 39 atoms): 355 to 479 s each on 16 vCPUs (AMD EPYC).", "single points in VASP, in rev-vdW-DF2, with spin (39 atoms): 359 s on 16 vCPUs (AMD EPYC)."]}